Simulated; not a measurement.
{"material": "I4₁/amd Mg₂NF(001) on P6₃/mmc InGaO₃(11-20)", "family": "junctions of semiconductors and insulators", "design": {"substrate": "InGaO3", "film": "Mg2NF", "fit": 1}, "method": "One abrupt interface between two stoichiometric slabs in vacuum, at 0 K, with the film strained to the substrate. Indices are on the axes of each space group's standard setting. Each crystal was relaxed beforehand in r²SCAN+rVV10 in VASP. The learned potential PET-MAD ranked its faces and endings, and with D3 chose the arrangement, and but for magnetic metals and some other magnets set the film's thinning and inner displacements and each slab's far face, which DFT holds as they are. r²SCAN+rVV10 in our DFT code (PAW, 480 eV, dipole correction) relaxed up to 6 Å on each side of the interface, and the same atoms of each slab alone, for up to three pairs of endings. The values are those of the pair with the highest work of separation less the cost of its two cuts, which is the potential's less what the bare slabs gain in DFT. Band edges are those of the unstrained bulk crystals in HSE06, plus any spin–orbit shift from r²SCAN in VASP, lined up by the atoms' potentials in each slab's middle, and followed to the interface along any field there.", "check_against_measurements": {"summary": "The valence offsets were compared with published measurements on 103 pairs, whatever face was measured, and the conduction offsets on 40, many of them derived from measured gaps. They were 0.91 and 0.93 eV off (root mean square). Half of the valence offsets were within 0.38 eV, but 19 missed by over 1 eV, and the worst by 3.9 eV. Sorted afterwards, those with a face that is said to be made neutral by a partly filled plane, or with a warning of a field, did no better than predicting no change, and those with a gap of over 6 eV were about 1.2 eV off. The work and the dipole are unchecked. About a fifth of the library was added after this comparison: most of its magnets, ordered alloys and semimetals, every crystal of over 24 atoms, and those with Pr, Nd or a noble gas.", "properties": {"valence offset": {"bar": "missed, with a mean error in a change of 0.92 eV, against a bar of 0.35 and 1.76 for predicting no change", "least_change_taken_as_resolved": "0.95 eV"}, "conduction offset": {"bar": "missed, with a mean error in a change of 0.70 eV, against a bar of 0.35 and 1.42 for predicting no change", "least_change_taken_as_resolved": "0.95 eV"}}}, "known_limit": "Our DFT code often warns that a k-mesh, which is shifted off Γ, lacks the crystal's symmetry. For 107 bulk crystals with that warning, the HSE06 gaps were within 0.1 eV of VASP's. Its effect on the slabs is untested.", "warnings": ["Nothing tests how far the two crystals would react in time, or whether this interface could be grown. Other faces, endings or oxygen contents can give very different values."], "substrate": {"formula": "InGaO3", "space_group": "P6_3/mmc", "lattice_lengths_A": [3.322, 3.322, 12.027], "face": "(11-20)", "cells_in_the_ending": 1, "outer_planes_before_relaxing": "In₂Ga₂O₆, In₂Ga₂O₆ at 1.7 Å", "on_the_relaxed_bare_face": "each element's outermost atom lies at a depth of 0.0 Å for O, 0.2 Å for In and 0.3 Å for Ga", "hse06_gap_eV": 3.3, "r2scan_rvv10_gap_without_spin_orbit_coupling_eV": 2.19, "spin_orbit_coupling_included": true, "bare_ionisation_energy_eV": 7.21, "bare_electron_affinity_eV": 3.92}, "film": {"formula": "Mg2NF", "space_group": "I4_1/amd", "lattice_lengths_A": [4.156, 4.156, 9.986], "face": "(001)", "cells_in_the_ending": 1, "outer_planes_before_relaxing": "Mg, NF at 0.4 Å, Mg at 0.7 Å, Mg at 2.5 Å", "on_the_relaxed_bare_face": "each element's outermost atom lies at a depth of 0.0 Å for Mg, 0.1 Å for F and 0.3 Å for N", "note": "The lattice lengths are the unstrained crystal's, and the bare levels the strained film's.", "hse06_gap_eV": 3.67, "r2scan_rvv10_gap_without_spin_orbit_coupling_eV": 2.93, "spin_orbit_coupling_included": false, "bare_ionisation_energy_eV": 4.93, "bare_electron_affinity_eV": 1.26}, "fit": "4 cells of Mg₂NF(001) on 1 of InGaO₃(11-20), with [110] along [1-100], in 69.2 Å² and 238 atoms; the film is strained by +2.3% and −2.1% in the plane and +0.0% along its normal", "values": {"valence_offset_eV": 1.34, "conduction_offset_eV": 1.72, "work_of_separation_J_per_m2": 2.05, "shortest_distance_across_A": 2.04, "interface_dipole_eV": -0.94, "alignment": "staggered (type II), with the lower conduction edge in InGaO₃ and the higher valence edge in Mg₂NF"}, "standard_errors": {}, "definitions": {"valence_offset_eV": "The film's valence edge less the substrate's.", "conduction_offset_eV": "The film's conduction edge less the substrate's.", "work_of_separation_J_per_m2": "The energy to part the interface into two relaxed slabs, with the film still strained.", "shortest_distance_across_A": "The shortest distance between an atom of the substrate and one of the film.", "interface_dipole_eV": "How far joining raises the film's levels against the substrate's, from where a common vacuum level puts them."}, "search": ["the learned potential PET-MAD, with D3's dispersion, relaxed 32 placings, and has a work of separation of 2.11 J/m² for this one", "InGaO₃ ends, before relaxing and in one cell of its face, in In₂Ga₂O₆, In₂Ga₂O₆ at 1.7 Å", "Mg₂NF ends, before relaxing and in one cell of its face, in Mg, NF at 0.4 Å, Mg at 0.7 Å, Mg at 2.5 Å"], "other_endings": [], "bonding": "shortest distance across 2.04 Å (Mg–O, the film's atom first); contacts within 1.17 times their covalent radii and 0.7 Å of both atoms' shortest: Mg–O 8.7 per nm² at 2.04–2.34 Å, N–Ga 2.9 per nm² at 2.10–2.15 Å, N–In 2.9 per nm² at 2.14–2.17 Å, Mg–Ga 4.3 per nm² at 2.63–2.82 Å, Mg–In 1.4 per nm² at 2.77 Å", "structure": {"cell_A": [[5.753, 0.0, 0.0], [0.0, 12.027, 0.0], [0.0, 0.0, 50.4]], "symbols": "In In Ga Ga O O O O O O In In Ga Ga O O O O O O In In Ga Ga O O O O O O In In Ga Ga O O O O O O In In Ga Ga O O O O O O In In Ga Ga O O O O O O In In Ga Ga O O O O O O In In Ga Ga O O O O O O In In Ga Ga O O O O O O In In Ga Ga O O O O O O In In Ga Ga O O O O O O Mg N F Mg Mg N F Mg Mg N F Mg Mg N F Mg Mg N F Mg Mg N F Mg Mg N F Mg Mg N F Mg Mg N F Mg Mg N F Mg Mg N F Mg Mg N F Mg Mg N F Mg Mg N F Mg Mg N F Mg Mg N F Mg Mg N F Mg Mg N F Mg Mg N F Mg Mg N F Mg Mg N F Mg Mg N F Mg Mg N F Mg Mg N F Mg Mg N F Mg Mg N F Mg Mg N F Mg Mg N F Mg Mg N F Mg Mg N F Mg Mg N F Mg Mg N F Mg", "substrate_atoms": 110, "positions_from_the_learned_potential_A": [[5.73, 11.67, 7.21], [0.03, 5.65, 7.22], [4.19, 2.96, 7.29], [1.57, 8.97, 7.29], [0.24, 3.33, 7.12], [5.51, 9.35, 7.12], [4.14, 1.07, 7.06], [1.91, 10.85, 7.01], [1.61, 7.08, 7.06], [3.85, 4.84, 7.01], [2.87, 0.06, 8.63], [2.88, 6.08, 8.63], [1.09, 2.98, 8.75], [4.67, 9.0, 8.74], [2.98, 2.9, 8.76], [2.77, 8.91, 8.76], [0.97, 1.01, 8.65], [4.65, 10.97, 8.92], [4.79, 7.02, 8.65], [1.11, 4.96, 8.92], [5.74, 0.05, 10.43], [0.01, 6.07, 10.42], [3.88, 3.02, 10.44], [1.87, 9.03, 10.44], [0.05, 2.94, 10.38], [5.7, 8.95, 10.38], [3.82, 1.06, 10.43], [1.88, 10.99, 10.38], [1.93, 7.07, 10.43], [3.88, 4.97, 10.38], [2.88, 0.0, 12.06], [2.88, 6.01, 12.06], [0.96, 3.01, 12.06], [4.79, 9.02, 12.06], [2.88, 3.01, 12.06], [2.88, 9.02, 12.06], [0.96, 1.05, 12.06], [4.79, 10.98, 12.06], [4.79, 7.07, 12.06], [0.96, 4.96, 12.06], [5.75, 0.0, 13.72], [5.75, 6.01, 13.72], [3.84, 3.01, 13.72], [1.92, 9.02, 13.72], [5.75, 3.01, 13.72], [5.75, 9.02, 13.72], [3.84, 1.05, 13.72], [1.92, 10.98, 13.72], [1.92, 7.07, 13.72], [3.84, 4.96, 13.72], [2.88, 0.0, 15.38], [2.88, 6.01, 15.38], [0.96, 3.01, 15.38], [4.79, 9.02, 15.38], [2.88, 3.01, 15.38], [2.88, 9.02, 15.38], [0.96, 1.05, 15.38], [4.79, 10.98, 15.38], [4.79, 7.07, 15.38], [0.96, 4.96, 15.38], [5.75, 0.0, 17.04], [5.75, 6.01, 17.04], [3.84, 3.01, 17.04], [1.92, 9.02, 17.04], [5.75, 3.01, 17.04], [5.75, 9.02, 17.04], [3.84, 1.05, 17.04], [1.92, 10.98, 17.04], [1.92, 7.07, 17.04], [3.84, 4.96, 17.04], [2.88, 0.0, 18.71], [2.88, 6.01, 18.71], [0.96, 3.01, 18.71], [4.79, 9.02, 18.71], [2.88, 3.01, 18.71], [2.88, 9.02, 18.71], [0.96, 1.05, 18.71], [4.79, 10.98, 18.71], [4.79, 7.07, 18.71], [0.96, 4.96, 18.71], [5.75, 12.0, 20.34], [0.0, 5.98, 20.31], [3.83, 3.0, 20.34], [1.92, 9.02, 20.35], [5.75, 3.04, 20.37], [5.75, 9.07, 20.37], [3.85, 1.03, 20.41], [1.92, 10.99, 20.37], [1.91, 7.05, 20.39], [3.83, 4.96, 20.35], [2.86, 11.99, 22.08], [2.9, 5.98, 22.06], [0.94, 3.02, 22.02], [4.8, 9.03, 22.03], [2.84, 3.06, 21.98], [2.89, 9.08, 21.99], [0.99, 1.06, 21.98], [4.79, 10.99, 22.08], [4.74, 7.06, 21.88], [0.97, 5.0, 22.05], [5.73, 0.16, 23.57], [0.05, 6.25, 23.49], [3.8, 3.09, 23.6], [1.95, 9.0, 23.63], [0.07, 3.01, 23.7], [5.63, 8.71, 23.72], [3.82, 1.14, 23.68], [1.73, 10.91, 23.65], [2.07, 7.12, 23.74], [3.89, 4.98, 23.72], [5.72, 0.07, 43.39], [1.4, 10.59, 43.06], [1.4, 1.58, 43.32], [2.84, 0.07, 42.8], [1.4, 10.6, 40.96], [2.84, 0.07, 40.59], [5.72, 0.07, 40.53], [4.28, 10.59, 40.2], [2.84, 0.07, 38.46], [1.41, 1.58, 38.09], [1.41, 10.6, 38.09], [5.72, 0.07, 37.72], [1.41, 1.58, 35.96], [5.72, 0.07, 35.59], [2.84, 0.07, 35.59], [4.28, 1.58, 35.22], [5.72, 0.07, 33.46], [1.41, 10.6, 33.1], [1.41, 1.58, 33.1], [2.84, 0.07, 32.73], [1.41, 10.6, 30.97], [2.84, 0.07, 30.6], [5.72, 0.07, 30.6], [4.28, 10.6, 30.23], [2.84, 0.07, 28.46], [1.41, 1.58, 28.17], [1.4, 10.6, 28.0], [5.71, 0.07, 27.9], [1.38, 1.56, 26.09], [5.7, 0.06, 25.75], [2.82, 0.07, 26.15], [4.2, 1.5, 25.66], [5.72, 6.08, 43.39], [1.4, 4.58, 43.06], [1.4, 7.59, 43.32], [2.84, 6.09, 42.8], [1.4, 4.58, 40.96], [2.84, 6.09, 40.59], [5.72, 6.08, 40.53], [4.28, 4.58, 40.2], [2.84, 6.09, 38.46], [1.41, 7.59, 38.09], [1.41, 4.58, 38.09], [5.72, 6.09, 37.72], [1.41, 7.59, 35.96], [5.72, 6.09, 35.59], [2.84, 6.09, 35.59], [4.28, 7.59, 35.22], [5.72, 6.09, 33.46], [1.41, 4.58, 33.1], [1.41, 7.59, 33.1], [2.84, 6.09, 32.73], [1.41, 4.58, 30.97], [2.84, 6.09, 30.6], [5.72, 6.09, 30.6], [4.28, 4.58, 30.23], [2.87, 6.1, 28.44], [1.41, 7.57, 28.14], [1.41, 4.57, 28.18], [5.75, 6.05, 27.75], [1.57, 7.43, 25.93], [0.09, 5.98, 25.61], [3.17, 6.39, 26.21], [4.39, 7.85, 25.27], [2.84, 3.08, 43.39], [4.28, 1.57, 43.06], [4.28, 4.58, 43.32], [5.72, 3.08, 42.8], [4.28, 1.58, 40.96], [5.72, 3.08, 40.59], [2.84, 3.08, 40.53], [1.4, 1.57, 40.2], [5.72, 3.08, 38.46], [4.28, 4.58, 38.09], [4.28, 1.58, 38.09], [2.84, 3.08, 37.72], [4.28, 4.58, 35.96], [2.84, 3.08, 35.59], [5.72, 3.08, 35.59], [1.41, 4.58, 35.22], [2.84, 3.08, 33.46], [4.28, 1.58, 33.1], [4.28, 4.58, 33.1], [5.72, 3.08, 32.73], [4.28, 1.58, 30.97], [5.72, 3.08, 30.6], [2.84, 3.08, 30.6], [1.41, 1.58, 30.23], [5.71, 3.11, 28.42], [4.28, 4.59, 28.13], [4.26, 1.56, 27.98], [2.83, 3.16, 27.79], [4.13, 4.75, 25.87], [2.82, 3.06, 25.57], [5.66, 2.98, 26.24], [1.12, 4.12, 25.07], [2.84, 9.09, 43.39], [4.28, 7.59, 43.06], [4.28, 10.6, 43.32], [5.72, 9.09, 42.8], [4.28, 7.59, 40.96], [5.72, 9.09, 40.59], [2.84, 9.09, 40.53], [1.4, 7.59, 40.2], [5.72, 9.09, 38.46], [4.28, 10.6, 38.09], [4.28, 7.59, 38.09], [2.84, 9.09, 37.72], [4.28, 10.6, 35.96], [2.84, 9.09, 35.59], [5.72, 9.09, 35.59], [1.41, 10.6, 35.22], [2.84, 9.09, 33.46], [4.28, 7.59, 33.1], [4.28, 10.6, 33.1], [5.72, 9.09, 32.73], [4.28, 7.59, 30.97], [5.72, 9.09, 30.6], [2.84, 9.09, 30.6], [1.41, 7.59, 30.23], [5.71, 9.05, 28.42], [4.26, 10.6, 28.17], [4.3, 7.61, 28.22], [2.84, 9.04, 27.82], [4.27, 10.58, 26.07], [2.81, 9.15, 25.59], [5.69, 9.1, 26.25], [1.44, 10.66, 25.64]], "relaxed_positions_A": [[5.73, 11.67, 7.21], [0.03, 5.65, 7.22], [4.19, 2.96, 7.29], [1.57, 8.97, 7.29], [0.24, 3.33, 7.12], [5.51, 9.35, 7.12], [4.14, 1.07, 7.06], [1.91, 10.85, 7.01], [1.61, 7.08, 7.06], [3.85, 4.84, 7.01], [2.87, 0.06, 8.63], [2.88, 6.08, 8.63], [1.09, 2.98, 8.75], [4.67, 9.0, 8.74], [2.98, 2.9, 8.76], [2.77, 8.91, 8.76], [0.97, 1.01, 8.65], [4.65, 10.97, 8.92], [4.79, 7.02, 8.65], [1.11, 4.96, 8.92], [5.74, 0.05, 10.43], [0.01, 6.07, 10.42], [3.88, 3.02, 10.44], [1.87, 9.03, 10.44], [0.05, 2.94, 10.38], [5.7, 8.95, 10.38], [3.82, 1.06, 10.43], [1.88, 10.99, 10.38], [1.93, 7.07, 10.43], [3.88, 4.97, 10.38], [2.88, 0.0, 12.06], [2.88, 6.01, 12.06], [0.96, 3.01, 12.06], [4.79, 9.02, 12.06], [2.88, 3.01, 12.06], [2.88, 9.02, 12.06], [0.96, 1.05, 12.06], [4.79, 10.98, 12.06], [4.79, 7.07, 12.06], [0.96, 4.96, 12.06], [5.75, 0.0, 13.72], [5.75, 6.01, 13.72], [3.84, 3.01, 13.72], [1.92, 9.02, 13.72], [5.75, 3.01, 13.72], [5.75, 9.02, 13.72], [3.84, 1.05, 13.72], [1.92, 10.98, 13.72], [1.92, 7.07, 13.72], [3.84, 4.96, 13.72], [2.88, 0.0, 15.38], [2.88, 6.01, 15.38], [0.96, 3.01, 15.38], [4.79, 9.02, 15.38], [2.88, 3.01, 15.38], [2.88, 9.02, 15.38], [0.96, 1.05, 15.38], [4.79, 10.98, 15.38], [4.79, 7.07, 15.38], [0.96, 4.96, 15.38], [5.75, 0.0, 17.04], [5.75, 6.01, 17.04], [3.84, 3.01, 17.04], [1.92, 9.02, 17.04], [5.75, 3.01, 17.04], [5.75, 9.02, 17.04], [3.84, 1.05, 17.04], [1.92, 10.98, 17.04], [1.92, 7.07, 17.04], [3.84, 4.96, 17.04], [2.88, 0.0, 18.71], [2.88, 6.01, 18.71], [0.96, 3.01, 18.71], [4.79, 9.02, 18.71], [2.88, 3.01, 18.71], [2.88, 9.02, 18.71], [0.96, 1.05, 18.71], [4.79, 10.98, 18.71], [4.79, 7.07, 18.71], [0.96, 4.96, 18.71], [5.75, 12.0, 20.35], [0.0, 5.98, 20.32], [3.83, 2.99, 20.36], [1.92, 9.02, 20.36], [5.75, 3.04, 20.36], [5.76, 9.08, 20.36], [3.84, 1.04, 20.4], [1.92, 10.99, 20.36], [1.91, 7.06, 20.38], [3.83, 4.95, 20.34], [2.86, 11.98, 22.09], [2.9, 5.97, 22.06], [0.93, 3.02, 22.02], [4.8, 9.02, 22.03], [2.84, 3.07, 21.97], [2.9, 9.09, 21.98], [0.99, 1.07, 21.97], [4.8, 10.98, 22.09], [4.74, 7.06, 21.86], [0.96, 5.0, 22.05], [5.73, 0.17, 23.58], [0.04, 6.27, 23.5], [3.78, 3.09, 23.62], [1.98, 9.0, 23.66], [0.06, 3.0, 23.7], [5.63, 8.69, 23.71], [3.82, 1.14, 23.67], [1.72, 10.91, 23.64], [2.07, 7.12, 23.71], [3.9, 4.98, 23.7], [5.71, 0.07, 43.44], [1.4, 10.6, 43.11], [1.4, 1.58, 43.38], [2.84, 0.08, 42.85], [1.4, 10.6, 41.02], [2.84, 0.07, 40.64], [5.71, 0.07, 40.58], [4.28, 10.6, 40.25], [2.84, 0.07, 38.51], [1.4, 1.58, 38.14], [1.4, 10.6, 38.14], [5.72, 0.07, 37.77], [1.4, 1.58, 36.01], [5.72, 0.07, 35.65], [2.84, 0.07, 35.65], [4.28, 1.58, 35.28], [5.72, 0.07, 33.52], [1.4, 10.6, 33.15], [1.4, 1.58, 33.15], [2.84, 0.07, 32.78], [1.4, 10.6, 31.02], [2.84, 0.07, 30.65], [5.72, 0.07, 30.65], [4.28, 10.6, 30.28], [2.83, 0.08, 28.51], [1.41, 1.58, 28.2], [1.4, 10.61, 27.97], [5.71, 0.07, 27.93], [1.38, 1.56, 26.11], [5.7, 0.06, 25.75], [2.82, 0.07, 26.14], [4.2, 1.49, 25.67], [5.71, 6.09, 43.44], [1.4, 4.58, 43.11], [1.4, 7.59, 43.38], [2.84, 6.09, 42.85], [1.4, 4.58, 41.02], [2.84, 6.09, 40.64], [5.71, 6.09, 40.58], [4.28, 4.58, 40.25], [2.84, 6.09, 38.51], [1.4, 7.59, 38.14], [1.4, 4.58, 38.14], [5.72, 6.09, 37.77], [1.4, 7.59, 36.01], [5.72, 6.09, 35.65], [2.84, 6.09, 35.65], [4.28, 7.59, 35.28], [5.72, 6.09, 33.52], [1.4, 4.58, 33.15], [1.4, 7.59, 33.15], [2.84, 6.09, 32.78], [1.4, 4.58, 31.02], [2.84, 6.09, 30.65], [5.72, 6.09, 30.65], [4.28, 4.58, 30.28], [2.87, 6.1, 28.49], [1.41, 7.57, 28.16], [1.4, 4.58, 28.16], [5.74, 6.05, 27.78], [1.56, 7.43, 25.97], [0.09, 5.99, 25.62], [3.15, 6.38, 26.2], [4.39, 7.83, 25.3], [2.84, 3.08, 43.44], [4.28, 1.58, 43.11], [4.28, 4.58, 43.38], [5.71, 3.08, 42.85], [4.28, 1.58, 41.02], [5.72, 3.08, 40.64], [2.84, 3.08, 40.58], [1.4, 1.58, 40.25], [5.72, 3.08, 38.51], [4.28, 4.58, 38.14], [4.28, 1.58, 38.14], [2.84, 3.08, 37.77], [4.28, 4.58, 36.01], [2.84, 3.08, 35.65], [5.72, 3.08, 35.65], [1.4, 4.58, 35.28], [2.84, 3.08, 33.52], [4.28, 1.58, 33.15], [4.28, 4.58, 33.15], [5.72, 3.08, 32.78], [4.28, 1.58, 31.02], [5.72, 3.08, 30.65], [2.84, 3.08, 30.65], [1.4, 1.58, 30.28], [5.71, 3.11, 28.46], [4.27, 4.6, 28.16], [4.25, 1.56, 27.95], [2.83, 3.16, 27.82], [4.13, 4.75, 25.88], [2.82, 3.06, 25.55], [5.67, 2.99, 26.24], [1.11, 4.13, 25.08], [2.84, 9.09, 43.44], [4.28, 7.59, 43.11], [4.28, 10.6, 43.38], [5.71, 9.1, 42.85], [4.28, 7.59, 41.02], [5.72, 9.1, 40.64], [2.84, 9.09, 40.58], [1.4, 7.59, 40.25], [5.72, 9.1, 38.51], [4.28, 10.6, 38.14], [4.28, 7.59, 38.14], [2.84, 9.1, 37.77], [4.28, 10.6, 36.01], [2.84, 9.1, 35.65], [5.72, 9.1, 35.65], [1.4, 10.6, 35.28], [2.84, 9.1, 33.52], [4.28, 7.59, 33.15], [4.28, 10.6, 33.15], [5.72, 9.1, 32.78], [4.28, 7.59, 31.02], [5.72, 9.1, 30.65], [2.84, 9.1, 30.65], [1.4, 7.59, 30.28], [5.71, 9.06, 28.47], [4.26, 10.6, 28.2], [4.3, 7.62, 28.19], [2.84, 9.05, 27.86], [4.27, 10.59, 26.1], [2.81, 9.15, 25.58], [5.7, 9.11, 26.24], [1.44, 10.66, 25.65]], "largest_force_eV_per_A": 0.073}, "run_times": ["structure search with the learned potential PET-MAD and D3 (238 atoms): 549 s on 16 vCPUs (AMD EPYC).", "r²SCAN+rVV10 potentials and edges of a bulk crystal in our DFT code, 2 runs (8 to 10 atoms): 4 to 6 s each on 16 vCPUs (AMD EPYC).", "HSE06 band edges of a bulk crystal in our DFT code, 2 runs (8 to 10 atoms): 4 to 8 s each on 16 vCPUs (AMD EPYC).", "r²SCAN+rVV10 relaxation of a slab in our DFT code, 3 runs (110 to 238 atoms): 89 to 1,120 s each on 16 vCPUs (Intel Xeon).", "r²SCAN+rVV10 single point of a slab in our DFT code, 3 runs (110 to 238 atoms): 62 to 370 s each on 16 vCPUs (Intel Xeon)."]}